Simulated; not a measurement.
{"formula": "Ba3Nb2S9", "space_group": "P2_1/c", "property": "orbital make-up of the electronic states", "method": {"name": "r²SCAN+rVV10, with Löwdin's projections of the states", "program": "our DFT code", "known_error": "In our tests on 61 crystals, our DFT code and VASP agreed within 0.05 eV on a centre and 1 point on a share nine times in ten, but another choice of orbitals often changes a share by 10 to 60% of itself, and typically moves a centre by 0.1 eV, or by 0.3 for an early metal's d and 0.7 for a metal's p."}, "notes": ["Our DFT code projects the states on free atoms' orbitals, made orthogonal by Löwdin's method, and our own script averages over energy, so counts and shares are approximate.", "A shell's centre is the mean energy of the middle 80% of its filled states, over all its element's atoms, and its marks are the means around their 10% and 90% points. Its count includes its share of the bonds, so a formally empty shell has one too.", "Energies are from the valence-band top, and states are counted down to −17 eV. A shell may have gaps between its marks, so its centre is a mean and needn't be a level. Weight in a distant band can pull a mark far out, and the centre too.", "The shares of the highest filled and the lowest empty state are means over any states that are degenerate with them. Those within 0.3 eV can differ, since a flatter band nearby can outweigh that state.", "The rest of the states lies in shells that aren't named, such as most elements' outer s, or in no orbital, as between the atoms. Most metals' empty p shells aren't projected on, so their neighbours' counts and shares take in part of that weight.", "The empty d shell of Ba is projected on for the shares, and not for the counts.", "The d shell of Ba is wide enough to take in part of the neighbours' states, so its weight in the filled states can be too high.", "These states are calculated without spin–orbit coupling, which would split Ba 5p.", "The remaining notes are on the crystal's structure and ground state.", "The gap in r²SCAN+rVV10 is typically 20 to 30% too narrow, by our tests."], "structure": {"cell": {"a": 7.088, "b": 11.865, "c": 16.986, "beta": 97.5}, "sites": [["Ba", "4e", 0.2399, 0.0638, 0.4186], ["Ba", "4e", 0.2371, 0.7466, 0.7454], ["Ba", "4e", 0.2391, 0.0903, 0.0878], ["Nb", "4e", 0.2159, 0.0575, 0.8537], ["Nb", "4e", 0.2734, 0.0744, 0.654], ["S", "4e", 0.0073, 0.021, 0.2447], ["S", "4e", -0.0064, 0.6569, 0.5795], ["S", "4e", 0.0079, 0.1886, 0.6172], ["S", "4e", 0.204, 0.5807, 0.0761], ["S", "4e", 0.2744, 0.2347, 0.7695], ["S", "4e", 0.3152, 0.5788, 0.4419], ["S", "4e", 0.461, 0.2105, 0.8761], ["S", "4e", 0.4791, 0.5126, 0.2608], ["S", "4e", 0.4902, 0.1625, 0.586]], "relaxed_in": "r²SCAN+rVV10", "starting_structure": "a guess, made by putting other elements into another crystal's structure, and relaxing or resizing it with learned potentials"}, "values": {"filled_shells": {"Ba 5p": {"electrons_per_atom": 6.0, "centre_eV": -12.16, "lower_mark_eV": -12.8, "upper_mark_eV": -11.2}, "Nb 4d": {"electrons_per_atom": 3.9, "centre_eV": null, "lower_mark_eV": null, "upper_mark_eV": -1.5}, "S 3p": {"electrons_per_atom": 4.7, "centre_eV": -2.01, "lower_mark_eV": -4.1, "upper_mark_eV": -0.4}}, "shares_within_0.3_eV_of_the_valence_band_top_percent": {"S 3p": 92, "Ba 5d": 3, "Nb 4d": 2, "the rest": 3}, "shares_within_0.3_eV_of_the_conduction_band_bottom_percent": {"Nb 4d": 61, "S 3p": 24, "Ba 5d": 9, "the rest": 6}, "shares_of_the_highest_filled_state_percent": {"S 3p": 94, "Nb 4d": 2, "Ba 5d": 2, "the rest": 2}, "shares_of_the_lowest_empty_state_percent": {"Nb 4d": 58, "S 3p": 27, "Ba 5d": 10, "the rest": 5}}, "ground_state": {"method": "r²SCAN+rVV10", "program": "our DFT code", "energy_above_hull_meV_per_atom": 0, "magnetic_order": "none"}, "notes_on_the_results": {"notes": ["Part of Nb 4d lies far down, among the s bands, which pull its lower mark down to −9.4 eV, and can pull its centre too, which comes out at −3.19 eV, so neither is given as a value.", "The highest energy at which Ba 5p holds most of the states is −12.06 eV, and the next band begins 0.05 eV above that."]}, "run_times": {"this_property": ["Our DFT code, r²SCAN+rVV10 single point with density of states, 2 runs (56 atoms, 36 k-points, 160-point k-mesh for the density of states): 6.1 to 9.5 min each on 16 vCPUs (AMD EPYC).", "Of these, the runs added for the analysis of the shells (methods run: r²SCAN+rVV10) used 97 vCPU-minutes.", "Of these, the runs added for the analysis of the band edges (methods run: r²SCAN+rVV10) used 2.5 vCPU-hours.", "A calculation may also rest on runs that weren't added for it."]}}